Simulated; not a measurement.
{"material": "Pnma SrRuO₃(010) on P-4m2 Ga₂AsP(001) [zincblende (100)]", "family": "metals on semiconductors and insulators", "design": {"substrate": "Ga2AsP", "film": "SrRuO3", "fit": 1}, "method": "One abrupt interface between two stoichiometric slabs in vacuum, at 0 K, with the film strained to the substrate. Indices are on the axes of each space group's standard setting. Each crystal was relaxed beforehand in r²SCAN+rVV10 in VASP. The learned potential PET-MAD ranked its faces and endings, and with D3 chose the arrangement, and but for magnetic metals and some other magnets set the film's thinning and inner displacements and each slab's far face, which DFT holds as they are. r²SCAN+rVV10 in our DFT code (PAW, 480 eV, dipole correction) relaxed up to 6 Å on each side of the interface, and the same atoms of each slab alone, for up to three pairs of endings. The values are those of the pair with the highest work of separation less the cost of its two cuts, which is the potential's less what the bare slabs gain in DFT. Band edges are those of the unstrained bulk crystals in HSE06, plus any spin–orbit shift from r²SCAN in VASP, lined up by the atoms' potentials in each slab's middle, and followed to the interface along any field there.", "check_against_measurements": {"summary": "The barriers were compared with published measurements on 249 pairs, whatever face was measured and with a pair's two barriers related by its measured gap, and were 0.45 eV off for electrons and 0.53 for holes (root mean square), with the largest misses on wide gaps. Their differences between two substrates under one metal beat predicting none, though for electrons only narrowly without the gaps of over 5 eV, but those between two metals on one substrate didn't: they were 0.44 eV off against 0.38, though 70% of those measured at 0.2 eV or more had the right sign. The works were compared with those of 62 pairs, mostly from liquid drops on ceramics or glass and then raised by 28% (the median by which the solid metals' calculated surface energies exceed their liquids' measured surface tensions), and were 0.76 J/m² too high on average, most of all on nitrides, SiC and diamond, and their differences were worse than predicting none (1.04 against 0.54 J/m²). The dipole is unchecked. Where two metals' barriers were calculated to differ by 0.65 eV or more, the measured difference was typically a third of that, so a ranking of metals is the calculation's, and may not hold in real contacts. The 25 electron barriers that were calculated at 0.6 eV or less, with 1.5 eV or more for holes, were 0.5 eV too low on average. About a fifth of the library was added after this comparison: most of its magnets, ordered alloys and semimetals, every crystal of over 24 atoms, and those with Pr, Nd or a noble gas. Eleven electron barriers with those metals, seven of them Cr's, were then 0.77 eV off, or 0.43 without Cr on BN, which was 2.2 eV too low. Three more were stopped unfinished.", "properties": {"electron barrier": {"bar": "missed, with an error in a change of substrate of 0.63 eV, against a bar of 0.40 and 1.31 for predicting no change", "least_change_taken_as_resolved": "0.65 eV"}, "hole barrier": {"bar": "missed, with an error in a change of substrate of 0.80 eV, against a bar of 0.40 and 1.71 for predicting no change", "least_change_taken_as_resolved": "0.8 eV"}}, "failed": {"a barrier's change between two metals on one substrate": "an error of 0.44 eV, against a bar of 0.40 and 0.38 for predicting no change", "work of separation": "an error in a change of 1.04 J/m², against a bar of 0.45 and 0.54 for predicting no change"}}, "warnings": ["Under this face, Ga₂AsP's ordered cell has planes with unlike shares of As and P, where a random alloy's are alike. So its bare levels and the values belong to this ordering and ending, and needn't be the alloy's.", "Ga₂AsP is a small ordered cell, which stands for a crystal whose mixed atoms are usually disordered. Its gap and band edges may differ from a random one's by a few tenths of an eV.", "Nothing tests how far the two crystals would react in time, or whether this interface could be grown. Other faces, endings or oxygen contents can give very different values."], "caution": "Some of these results are doubtful; see the notes after them.", "substrate": {"formula": "Ga2AsP", "space_group": "P-4m2", "lattice_lengths_A": [3.912, 3.912, 5.561], "face": "(001)", "cells_in_the_ending": 2, "outer_planes_before_relaxing": "Ga, P₂ at 1.3 Å, Ga₂ at 2.7 Å", "on_the_relaxed_bare_face": "each element's outermost atom lies at a depth of 0.0 Å for Ga, 0.2 Å for P and 3.1 Å for As", "hse06_gap_eV": 1.76, "r2scan_rvv10_gap_without_spin_orbit_coupling_eV": 1.45, "spin_orbit_coupling_included": true, "bare_ionisation_energy_eV": 5.09, "bare_electron_affinity_eV": 3.33}, "film": {"formula": "SrRuO3", "space_group": "Pnma", "lattice_lengths_A": [5.531, 7.848, 5.568], "face": "(010)", "cells_in_the_ending": 1, "outer_planes_before_relaxing": "Ru₂O₂, O₂ at 0.5 Å, Sr₂O₂ at 2.2 Å", "on_the_relaxed_bare_face": "each element's outermost atom lies at a depth of 0.0 Å for O, 0.3 Å for Ru and 2.1 Å for Sr", "note": "The lattice lengths are the unstrained crystal's, and the bare levels the strained film's.", "bare_work_function_eV": 4.77}, "fit": "1 cell of SrRuO₃(010) on 2 of Ga₂AsP(001), with [001] along [110], in 30.6 Å² and 62 atoms; the film is strained by +0.0% and −0.6% in the plane and +0.3% along its normal", "values": {"electron_barrier_eV": 0.84, "hole_barrier_eV": 0.92, "work_of_separation_J_per_m2": 2.14, "shortest_distance_across_A": 1.83, "interface_dipole_eV": 0.6}, "standard_errors": {}, "definitions": {"electron_barrier_eV": "The substrate's conduction edge less the Fermi level.", "hole_barrier_eV": "The Fermi level less the substrate's valence edge.", "work_of_separation_J_per_m2": "The energy to part the interface into two relaxed slabs, with the film still strained.", "shortest_distance_across_A": "The shortest distance between an atom of the substrate and one of the film.", "interface_dipole_eV": "How far joining raises the film's levels against the substrate's, from where a common vacuum level puts them."}, "search": ["the learned potential PET-MAD, with D3's dispersion, relaxed 32 placings of 4 pairs of endings, and has a work of separation of 1.92 J/m² for this one", "Ga₂AsP(001) is made neutral by a partly filled outer plane, and ends, before relaxing and in 2 cells of its face, in Ga, P₂ at 1.3 Å, Ga₂ at 2.7 Å", "SrRuO₃ ends, before relaxing and in one cell of its face, in Ru₂O₂, O₂ at 0.5 Å, Sr₂O₂ at 2.2 Å", "Ga₂AsP's indices are on its ordered cell's axes, and its (001) is the (100) face of its parent zincblende", "in the search, ferromagnetic SrRuO₃ kept its bulk's structure throughout"], "other_endings": ["in the same DFT with Ga₂AsP ending in Ga, As₂ at 1.4 Å, Ga₂ at 2.9 Å, which ranks 0.21 J/m² behind: electron barrier 0.91 eV, hole barrier 0.85 eV, dipole +0.68 eV and work of separation 1.93 J/m², with a bare ionisation energy of 4.93 eV for Ga₂AsP and O–Ga nearest across (its joined cell's furthest atom, of Ga, moved 0.92 Å)", "in the same DFT with SrRuO₃ ending in Sr₂O₂, Ru₂O₂ at 1.8 Å, O₂ at 2.2 Å, which ranks 0.93 J/m² behind: electron barrier 1.49 eV, hole barrier 0.27 eV, dipole −2.79 eV and work of separation 1.14 J/m², with a bare work function of 2.03 eV for SrRuO₃ and O–Ga nearest across (its joined cell's furthest atom, of Ga, moved 0.65 Å)"], "bonding": "shortest distance across 1.83 Å (O–Ga, the film's atom first); contacts within 1.17 times their covalent radii and 0.7 Å of both atoms' shortest: O–Ga 3.3 per nm² at 1.83 Å, Ru–P 6.5 per nm² at 2.43–2.44 Å", "structure": {"cell_A": [[3.912, 3.912, 0.0], [-3.912, 3.912, 0.0], [0.0, 0.0, 46.08]], "symbols": "Ga As As Ga Ga P P Ga Ga As As Ga Ga P P Ga Ga As As Ga Ga P P Ga Ga As As Ga Ga P P Ga Sr Sr O O O O Ru Ru O O Sr Sr O O O O Ru Ru O O Sr Sr O O O O Ru Ru O O", "substrate_atoms": 32, "positions_from_the_learned_potential_A": [[-1.96, 3.92, 7.03], [3.59, 3.92, 7.15], [0.32, 3.92, 7.15], [0.0, 5.87, 8.68], [-0.0, 1.96, 8.68], [-1.96, 5.86, 10.05], [-1.95, 1.96, 10.05], [1.96, 3.91, 11.38], [-1.96, 3.91, 11.38], [0.0, 0.0, 12.82], [0.0, 3.91, 12.82], [0.0, 5.87, 14.26], [0.0, 1.96, 14.26], [1.96, 1.96, 15.6], [1.96, 5.87, 15.6], [1.96, 3.91, 16.94], [-1.96, 3.91, 16.94], [0.0, 0.0, 18.38], [0.0, 3.91, 18.38], [0.0, 5.87, 19.82], [0.0, 1.96, 19.82], [1.96, 1.96, 21.16], [1.96, 5.87, 21.16], [1.96, 3.91, 22.49], [-1.96, 3.91, 22.51], [3.89, 3.89, 23.94], [0.02, 3.92, 23.92], [0.01, 5.85, 25.42], [0.01, 1.96, 25.35], [-2.0, 5.61, 26.72], [-1.92, 2.2, 26.72], [2.06, 3.9, 27.1], [-0.11, 3.97, 39.05], [3.82, 3.99, 39.05], [-1.74, 6.05, 39.05], [1.74, 5.62, 39.05], [-2.2, 3.89, 37.3], [-0.01, 2.17, 37.3], [1.94, 5.85, 37.08], [-1.97, 5.85, 37.08], [2.17, 3.89, 36.85], [-0.01, 5.62, 36.85], [0.09, 3.82, 35.11], [0.06, 7.71, 35.11], [1.71, 1.74, 35.11], [-1.77, 2.17, 35.11], [-0.01, 5.62, 33.37], [2.17, 3.89, 33.37], [-1.97, 5.85, 33.14], [1.94, 5.85, 33.14], [-0.01, 2.17, 32.91], [-2.2, 3.89, 32.91], [-0.11, 3.97, 31.17], [3.82, 3.99, 31.17], [-1.74, 6.05, 31.17], [1.74, 5.62, 31.17], [-2.2, 3.89, 29.43], [-0.01, 2.17, 29.43], [1.94, 5.85, 29.2], [-1.97, 5.85, 29.2], [2.17, 3.89, 28.98], [-0.01, 5.62, 28.98]], "relaxed_positions_A": [[-1.96, 3.92, 7.03], [3.59, 3.92, 7.15], [0.32, 3.92, 7.15], [0.0, 5.87, 8.68], [-0.0, 1.96, 8.68], [-1.96, 5.86, 10.05], [-1.95, 1.96, 10.05], [1.96, 3.91, 11.38], [-1.96, 3.91, 11.38], [0.0, 0.0, 12.82], [0.0, 3.91, 12.82], [0.0, 5.87, 14.26], [0.0, 1.96, 14.26], [1.96, 1.96, 15.6], [1.96, 5.87, 15.6], [1.96, 3.91, 16.94], [-1.96, 3.91, 16.94], [0.0, 0.0, 18.38], [0.0, 3.91, 18.38], [0.0, 5.87, 19.82], [0.0, 1.96, 19.82], [1.96, 1.96, 21.16], [1.96, 5.87, 21.16], [1.95, 3.91, 22.49], [-1.97, 3.91, 22.52], [3.88, 3.91, 23.95], [0.02, 3.92, 23.93], [-0.01, 5.86, 25.42], [-0.01, 1.97, 25.38], [-1.99, 5.62, 26.73], [-1.95, 2.21, 26.73], [2.02, 3.91, 27.18], [-0.09, 3.96, 39.02], [3.85, 3.99, 39.02], [-1.72, 6.04, 39.02], [1.76, 5.61, 39.02], [-2.17, 3.89, 37.28], [0.01, 2.16, 37.28], [1.97, 5.84, 37.05], [-1.95, 5.84, 37.05], [2.19, 3.89, 36.82], [0.01, 5.61, 36.82], [0.11, 3.81, 35.08], [0.08, 7.7, 35.08], [1.74, 1.73, 35.08], [-1.74, 2.16, 35.08], [0.0, 5.6, 33.36], [2.2, 3.89, 33.37], [-1.96, 5.84, 33.13], [1.97, 5.85, 33.13], [0.0, 2.19, 32.94], [-2.21, 3.89, 32.89], [-0.06, 3.95, 31.13], [3.82, 4.0, 31.12], [-1.77, 6.08, 31.2], [1.81, 5.6, 31.2], [-2.2, 3.9, 29.42], [0.0, 2.16, 29.41], [1.95, 5.95, 29.16], [-1.94, 5.76, 29.16], [2.27, 3.89, 29.0], [0.01, 5.56, 29.13]], "largest_force_eV_per_A": 0.05}, "notes_on_the_results": {"known_limit": "Against measurements of liquid metals on crystals with a gap, this method's works of separation did worse than predicting no change. They are those of ideal, clean faces, and can be many times the measured ones, above all on diamond, SiC and nitrides. ", "warnings": ["Ga₂AsP's bare levels, and so the dipole, are those of its partly filled plane, and may be far from a real surface's. So may the line-up, where the crystals hardly bond."]}, "run_times": ["structure search with the learned potential PET-MAD and D3 (62 atoms): 246 s on 16 vCPUs (AMD EPYC).", "r²SCAN+rVV10 potentials and edges of a bulk crystal in our DFT code (4 atoms): 7 s on 16 vCPUs (Intel Xeon).", "HSE06 band edges of a bulk crystal in our DFT code (4 atoms): 6 s on 16 vCPUs (AMD EPYC).", "r²SCAN+rVV10 relaxation of a slab in our DFT code, 7 runs (30 to 62 atoms): 44 to 531 s each on 16 vCPUs (AMD EPYC, Intel Xeon).", "r²SCAN+rVV10 single point of a slab in our DFT code, 7 runs (30 to 62 atoms): 39 to 211 s each on 16 vCPUs (AMD EPYC)."]}